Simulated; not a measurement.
{"series": "Adsorption of SiH4 on monoclinic HfO₂(001)", "what_changes": "how the surface is ended", "about": "These values are gathered from the members' own records, and the series may have further members that aren't given here. A pair of members is compared in the methods that have both. The methods disagree on it if two put it in opposite orders, each by more than any stated margin, and it's otherwise too close to tell if one is within that margin. Signs are counted likewise. A percentage is null where the mean size is within the margin. Agreement between methods doesn't show that they're right.", "quantities": [{"quantity": "adsorption energy, in eV", "methods_and_checks": ["Plane-wave PAW DFT, with one adsorbate in a periodic slab's cell. A learned potential proposed the poses, r²SCAN+rVV10 relaxed the best, and the other functionals took its lowest structure, which they relaxed again on metals and left as it was elsewhere, so another form may be lower in them. Each value is for the lowest structure found in which the adsorbate stays whole, counted from the clean slab and the free adsorbate, and is negative for binding. A member that reacted in every start, or in effect in its lowest structure, is missing. Reactions weren't searched for and no barrier was calculated, so a member with no remark on a lower product may be only metastable too. Members can also differ in their cell, as each one's coverage shows, and unlike surfaces in their slab's thickness and in how fully they're ended."], "members": [{"member": "bare monoclinic HfO₂(001)", "note": "0.9 per nm²; Si bonded to the surface's O at 1.68 Å, with 1 Hf–O bond of the slab opened; counted from a metastable form of the clean slab; the search also met a lower product of a reaction, at -1.99 eV in r²SCAN+rVV10; its class is unchecked against measurements", "r²SCAN+rVV10": -1.62, "rev-vdW-DF2": -1.21, "RPBE-D3": -0.99, "HSE06-D3": -1.75, "ωB97M-V": -1.51}, {"member": "fluorinated monoclinic HfO₂(001), with 7.6 bridging F per nm²", "note": "0.9 per nm²; H bonded to the surface's Hf at 2.27 Å; counted from a metastable form of the clean slab; its class is unchecked against measurements", "r²SCAN+rVV10": -0.45, "rev-vdW-DF2": -0.36, "RPBE-D3": -0.33, "HSE06-D3": -0.49, "ωB97M-V": -0.47}, {"member": "aminated monoclinic HfO₂(001), with 3.8 bridging NH₂ and 3.8 bridging OH per nm²", "note": "0.9 per nm²; H partly bonded to the surface's Hf at 2.64 Å; counted from a metastable form of the clean slab; its class is unchecked against measurements", "r²SCAN+rVV10": -0.34, "rev-vdW-DF2": -0.28, "RPBE-D3": -0.33, "HSE06-D3": -0.42, "ωB97M-V": -0.38}, {"member": "hydroxylated monoclinic HfO₂(001), with 7.6 bridging OH per nm²", "note": "0.9 per nm²; no bond to the surface; its class is unchecked against measurements", "r²SCAN+rVV10": -0.34, "rev-vdW-DF2": -0.27, "RPBE-D3": -0.32, "HSE06-D3": -0.4, "ωB97M-V": -0.37}], "agreement": {"margin": 0.05, "all methods": {"on_each_member's_sign": {"agree": 4, "disagree": 0}, "on_each_pair's_order": {"agree": 3, "disagree": 0, "too_close_to_tell": 3}}, "rev-vdW-DF2 against r²SCAN+rVV10": {"on_each_member's_sign": {"agree": 4, "disagree": 0}, "on_each_pair's_order": {"agree": 5, "disagree": 0, "too_close_to_tell": 1}, "mean_difference": 0.158, "mean_absolute_difference_as_percent_of_the_mean_size": 22.9, "mean_absolute_difference_in_changes_between_members_as_percent_of_their_mean_size": 27.1}, "RPBE-D3 against r²SCAN+rVV10": {"on_each_member's_sign": {"agree": 4, "disagree": 0}, "on_each_pair's_order": {"agree": 3, "disagree": 0, "too_close_to_tell": 3}, "mean_difference": 0.195, "mean_absolute_difference_as_percent_of_the_mean_size": 28.4, "mean_absolute_difference_in_changes_between_members_as_percent_of_their_mean_size": 49.6}, "HSE06-D3 against r²SCAN+rVV10": {"on_each_member's_sign": {"agree": 4, "disagree": 0}, "on_each_pair's_order": {"agree": 5, "disagree": 0, "too_close_to_tell": 1}, "mean_difference": -0.0775, "mean_absolute_difference_as_percent_of_the_mean_size": 11.3, "mean_absolute_difference_in_changes_between_members_as_percent_of_their_mean_size": 7.3}, "ωB97M-V against r²SCAN+rVV10": {"on_each_member's_sign": {"agree": 4, "disagree": 0}, "on_each_pair's_order": {"agree": 5, "disagree": 0, "too_close_to_tell": 1}, "mean_difference": 0.005, "mean_absolute_difference_as_percent_of_the_mean_size": 7.3, "mean_absolute_difference_in_changes_between_members_as_percent_of_their_mean_size": 11.6}}}]}